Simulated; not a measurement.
{"formula": "MgPdGa2", "space_group": "Cmcm", "property": "orbital make-up of the electronic states", "method": {"name": "r²SCAN, with Löwdin's projections of the states", "program": "our DFT code", "known_error": "In our tests on 61 crystals, our DFT code and VASP agreed within 0.05 eV on a centre and 1 point on a share nine times in ten, but another choice of orbitals often changes a share by 10 to 60% of itself, and typically moves a centre by 0.1 eV, or by 0.3 for an early metal's d and 0.7 for a metal's p."}, "notes": ["Our DFT code projects the states on free atoms' orbitals, made orthogonal by Löwdin's method, and our own script averages over energy, so counts and shares are approximate.", "A shell's centre is the mean energy of the middle 80% of its filled states, over all its element's atoms, and its marks are the means around their 10% and 90% points. Its count includes its share of the bonds, so a formally empty shell has one too.", "Energies are from the Fermi level, and states are counted down to −12 eV, or −17 for Ga 4s and Ga 4p. A shell may have gaps between its marks, so its centre is a mean and needn't be a level. Weight in a distant band can pull a mark far out, and the centre too.", "Densities of states are of both spins, and are converged to about 5%, except beside narrow peaks and in dips. Those at the Fermi level are averaged over about 0.1 eV, so beside a steep edge they take in its tail.", "The rest of the states lies in shells that aren't named, such as most elements' outer s, or in no orbital, as between the atoms. Most metals' empty p shells aren't projected on, so their neighbours' counts and shares take in part of that weight."], "structure": {"cell": {"a": 4.035, "b": 9.226, "c": 7.269}, "sites": [["Mg", "4c", 0, 0.0728, 0.25], ["Pd", "4c", 0, 0.7853, 0.25], ["Ga", "8f", 0, 0.3631, 0.0521]], "relaxed_in": "r²SCAN", "starting_structure": "a guess, made by putting other elements into a known structure and scaling its cell"}, "values": {"filled_shells": {"Pd 4d": {"electrons_per_atom": 9.3, "centre_eV": -3.91, "lower_mark_eV": -5.4, "upper_mark_eV": -2.5}, "Ga 4s": {"electrons_per_atom": 1.2, "centre_eV": -6.55, "lower_mark_eV": -9.4, "upper_mark_eV": -1.7}, "Ga 4p": {"electrons_per_atom": 2.4, "centre_eV": -3.42, "lower_mark_eV": -7.7, "upper_mark_eV": -0.6}}, "states_at_the_fermi_level_per_eV_per_atom": 0.28, "mean_states_per_eV_per_atom_in_ranges_from_the_fermi_level": {"−1.5 to 0 eV": 0.35, "−0.3 to 0 eV": 0.31, "0 to 0.3 eV": 0.26, "0 to 1.5 eV": 0.26}, "shares_at_the_fermi_level_percent": {"Ga 4p": 62, "Pd 4d": 13, "Ga 4s": 11, "the rest": 14}, "states_at_the_fermi_level_per_eV_per_atom_of_its_element": {"Pd 4d": 0.15, "Ga 4s": 0.06, "Ga 4p": 0.35}}, "ground_state": {"method": "r²SCAN", "program": "our DFT code", "energy_above_hull_meV_per_atom": 0, "magnetic_order": "none"}, "notes_on_the_results": {"notes": ["Within 1.5 eV of the Fermi level the density of states, per eV and atom and averaged over about 0.1 eV, is highest (0.42) at −0.70 eV. Within 1.5 eV of the Fermi level it is lowest (0.19) at +1.45 eV."]}, "run_times": {"this_property": ["Our DFT code, r²SCAN single point with density of states (8 atoms, 500 k-points, 2,916-point k-mesh for the density of states): 23 s on 16 vCPUs (AMD EPYC)."]}}